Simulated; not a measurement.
{"formula": "Hf3TaMn8", "space_group": "P1", "property": "orbital make-up of the electronic states", "method": {"name": "r²SCAN, with Löwdin's projections of the states", "program": "our DFT code", "known_error": "In our tests on 61 crystals, our DFT code and VASP agreed within 0.05 eV on a centre and 1 point on a share nine times in ten, but another choice of orbitals often changes a share by 10 to 60% of itself, and typically moves a centre by 0.1 eV, or by 0.3 for an early metal's d and 0.7 for a metal's p."}, "notes": ["Our DFT code projects the states on free atoms' orbitals, made orthogonal by Löwdin's method, and our own script averages over energy, so counts and shares are approximate.", "A shell's centre is the mean energy of the middle 80% of its filled states, over all its element's atoms, and its marks are the means around their 10% and 90% points. Its count includes its share of the bonds, so a formally empty shell has one too.", "Energies are from the Fermi level, and states are counted down to −12 eV, or −17 for Hf 5d and Ta 5d. A shell may have gaps between its marks, so its centre is a mean and needn't be a level. Weight in a distant band can pull a mark far out, and the centre too.", "Densities of states are of both spins, and are converged to about 5%, except beside narrow peaks and in dips. Those at the Fermi level are averaged over about 0.1 eV, so beside a steep edge they take in its tail.", "The rest of the states lies in shells that aren't named, such as most elements' outer s, or in no orbital, as between the atoms. Most metals' empty p shells aren't projected on, so their neighbours' counts and shares take in part of that weight.", "These states are calculated without spin–orbit coupling, which would split Hf 5d and Ta 5d.", "The remaining notes are on the crystal's structure and ground state.", "r²SCAN can give a metal moments that are too large, or that the real one lacks, and can choose the wrong order.", "r²SCAN's large moments on Mn made several metals' volumes over 5% too large in our tests."], "values": {"filled_shells": {"Hf 5d": {"electrons_per_atom": 3.2, "centre_eV": -1.98, "lower_mark_eV": -4.4, "upper_mark_eV": -0.4}, "Ta 5d": {"electrons_per_atom": 4.1, "centre_eV": -1.91, "lower_mark_eV": -4.2, "upper_mark_eV": -0.5}, "Mn 3d": {"electrons_per_atom": 5.7, "centre_eV": -2.76, "lower_mark_eV": -4.2, "upper_mark_eV": -0.8}}, "states_at_the_fermi_level_per_eV_per_atom": 0.7, "mean_states_per_eV_per_atom_in_ranges_from_the_fermi_level": {"−1.5 to 0 eV": 1.0, "−0.3 to 0 eV": 0.8, "0 to 0.3 eV": 0.64, "0 to 1.5 eV": 1.07}, "shares_at_the_fermi_level_percent": {"Mn 3d": 49, "Hf 5d": 22, "Ta 5d": 10, "the rest": 19}, "states_at_the_fermi_level_per_eV_per_atom_of_its_element": {"Hf 5d": 0.63, "Ta 5d": 0.81, "Mn 3d": 0.52}}, "structure": {"cell": {"a": 5.08, "b": 5.088, "c": 8.75, "alpha": 74.18, "beta": 73.13, "gamma": 60.17}, "sites": [["Hf", "1a", 0, 0, 0], ["Hf", "1a", 0.132, 0.1095, 0.6226], ["Hf", "1a", 0.5319, 0.5015, 0.4935], ["Ta", "1a", 0.6709, 0.6075, 0.1222], ["Mn", "1a", 0.0717, 0.5488, 0.8117], ["Mn", "1a", 0.0924, 0.5565, 0.3074], ["Mn", "1a", 0.1023, 0.044, 0.3049], ["Mn", "1a", 0.3311, 0.3087, 0.0606], ["Mn", "1a", 0.564, 0.5659, 0.8137], ["Mn", "1a", 0.5664, 0.0542, 0.8133], ["Mn", "1a", 0.589, 0.0682, 0.3082], ["Mn", "1a", 0.8318, 0.8051, 0.5595]], "relaxed_in": "r²SCAN", "starting_structure": "a guess, made by putting other elements into a structure that a learned potential had relaxed, and scaling its cell"}, "ground_state": {"method": "r²SCAN", "program": "our DFT code", "energy_above_hull_meV_per_atom": 27, "magnetic_order": "antiferromagnetic"}, "notes_on_the_results": {"notes": ["Within 1.5 eV of the Fermi level the density of states, per eV and atom and averaged over about 0.1 eV, is highest (1.41) at +1.15 eV. Within 1.5 eV of the Fermi level it is lowest (0.61) at +0.15 eV.", "The remaining notes are on the crystal's structure and ground state.", "The crystal's relaxation began in space group R3m with 12 atoms in the primitive cell, and didn't keep that symmetry."]}, "run_times": {"this_property": ["Our DFT code, r²SCAN single point with density of states (24 atoms, 175 k-points, 832-point k-mesh for the density of states, spin-polarised): 20 min on 16 vCPUs (Intel Xeon)."]}}